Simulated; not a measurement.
{"formula": "LuRhF7", "space_group": "P2_1", "property": "magnetic ordering temperature, exchange couplings and magnons", "method": {"name": "r²SCAN fit to collinear orders' energies, with a classical Monte Carlo", "program": "The DFT code and UppASD 6.0.2", "known_error": "On insulators in our tests, it came within a quarter of the measured ordering temperature for 8 of 17, and was mostly too high."}, "notes": ["These values belong to the calculated collinear order, which may well not be the real one, and another order would have others.", "The couplings are from the energies of collinear orders, with the relaxed crystal held. 21 runs were made, in cells of up to 36 atoms. The k-meshes have 36 to 72 points.", "The Curie–Weiss temperature is much rougher than an ordering temperature, and can have the wrong sign where couplings compete.", "A coupling's neighbours are the number of such pairs that an atom of its first site has, on average.", "With the same couplings, quantum spins S would have mean-field and Curie–Weiss temperatures (S + 1)/S times as large as these classical ones.", "The remaining notes are on the crystal's structure and ground state.", "r²SCAN can choose the wrong magnetic order, or give one to a crystal that really has none."], "caution": "The crystal's structure or ground state is in some doubt; see the notes after the results.", "values": {"curie_temperature_K": 6.4, "mean_field_temperature_K": 11, "curie_weiss_temperature_K": 11, "model_keeps_the_order": true, "magnon_bandwidth_meV": 13, "spin_wave_stiffness_meV_Å2": 13, "exchange_stiffness_pJ_per_m": 0.04, "mean_spins_with_what_they_induce_μB": {"Rh": 1.0}, "chief_couplings": [{"pair": "Rh–Rh", "distance_Å": 5.25, "neighbours": 2, "J_meV": 0.15}, {"pair": "Rh–Rh", "distance_Å": 5.27, "neighbours": 2, "J_meV": 0.75}, {"pair": "Rh–Rh", "distance_Å": 5.3, "neighbours": 2, "J_meV": 0.74}, {"pair": "Rh–Rh", "distance_Å": 5.71, "neighbours": 2, "J_meV": 0.03}, {"pair": "Rh–Rh", "distance_Å": 6.79, "neighbours": 2, "J_meV": 0.03}, {"pair": "Rh–Rh", "distance_Å": 7.91, "neighbours": 2, "J_meV": -0.18}, {"pair": "Rh–Rh", "distance_Å": 7.99, "neighbours": 2, "J_meV": -0.07}, {"pair": "Rh–Rh", "distance_Å": 8.81, "neighbours": 2, "J_meV": 0.01}]}, "structure": {"cell": {"a": 5.711, "b": 5.474, "c": 7.99, "beta": 101.89}, "sites": [["Lu", "2a", 0.1565, 0, 0.1885], ["Rh", "2a", 0.3125, 0.9929, 0.7244], ["F", "2a", 0.0295, 0.1817, 0.7084], ["F", "2a", 0.0396, 0.2985, 0.0175], ["F", "2a", 0.1261, 0.6909, 0.7115], ["F", "2a", 0.26, 0.9952, 0.4827], ["F", "2a", 0.3768, 0.9956, 0.9667], ["F", "2a", 0.4092, 0.3031, 0.2715], ["F", "2a", 0.4865, 0.7835, 0.2657]], "relaxed_in": "r²SCAN", "starting_structure": "a guess, made by putting other elements into another crystal's structure, and relaxing or resizing it with learned potentials"}, "ground_state": {"method": "r²SCAN", "program": "dft", "energy_above_hull_meV_per_atom": 0, "magnetic_order": "ferromagnetic", "kind_of_order_is_decided_in_this_method": false}, "notes_on_the_results": {"notes": ["They are fitted to E = −Σ J e·e over pairs of unit vectors, so a positive J favours parallel spins. There are 9 couplings, out to 8.8 Å, which take in those of longer bonds. Of the couplings, 1 is too small to tell from none, and taken as none. The fit has no separate term for 2 bonds within that reach, the shortest at 7.91 Å, so their couplings are either missing or taken in by others. The fit misses the energies by 0.01 meV per spin, where those energies span 3.3 meV per spin.", "All of one atom's couplings add up to: Rh +2.89 meV.", "In the model this order is stable against every small turn, so no spiral, canting or other order lies lower.", "The magnons are from linear spin-wave theory without anisotropy. Their stiffness is the geometric mean of three principal values that run from 9.3 to 17 meV Å².", "The remaining notes are on the crystal's structure and ground state.", "The magnetic order is undecided, since the lowest states are too close to rank with confidence.", "The gap depends on the order: in r²SCAN and on the same k-points, another state, with opposed spins and no net moment, has a gap that is 0.09 eV wider.", "Without a U, the gap in r²SCAN of a compound with moments on an open d shell can be several times too narrow.", "The ground state leaves out spin–orbit coupling, which is strong on Rh, and can change or remove the moments, and with them the order and any gap."]}, "run_times": {"this_property": ["r²SCAN single point, 21 runs (spin-polarised): from 16 s (18 atoms, 72 k-points) to 86 s (36 atoms, 40 k-points) on 16 vCPUs, summing to 16 min.", "UppASD, classical Heisenberg Monte Carlo temperature scan with the model's ground state and spin waves (2 spins and 16 couplings per cell, supercells of some thousands of spins): 20 s on 16 vCPUs (AMD EPYC).", "Together these used 4.4 vCPU-hours."]}}